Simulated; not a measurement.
{"material": "P6₃mc ZnS(0001)A [4H polytype] on P-3m1 CaI₂(0001)", "family": "junctions of semiconductors and insulators", "design": {"substrate": "CaI2", "film": "ZnS P6_3mc", "fit": 1}, "method": "One abrupt interface between two stoichiometric slabs in vacuum, at 0 K, with the film strained to the substrate. Indices are on the axes of each space group's standard setting. Each crystal was relaxed beforehand in r²SCAN+rVV10 in VASP. The learned potential PET-MAD ranked its faces and endings, and with D3 chose the arrangement, and but for magnetic metals and some other magnets set the film's thinning and inner displacements and each slab's far face, which DFT holds as they are. r²SCAN+rVV10 in our DFT code (PAW, 480 eV, dipole correction) relaxed up to 6 Å on each side of the interface, and the same atoms of each slab alone, for up to three pairs of endings. The values are those of the pair with the highest work of separation less the cost of its two cuts, which is the potential's less what the bare slabs gain in DFT. Band edges are those of the unstrained bulk crystals in HSE06, plus any spin–orbit shift from r²SCAN in VASP, lined up by the atoms' potentials in each slab's middle, and followed to the interface along any field there.", "check_against_measurements": {"summary": "The valence offsets were compared with published measurements on 103 pairs, whatever face was measured, and the conduction offsets on 40, many of them derived from measured gaps. They were 0.91 and 0.93 eV off (root mean square). Half of the valence offsets were within 0.38 eV, but 19 missed by over 1 eV, and the worst by 3.9 eV. Sorted afterwards, those with a face that is said to be made neutral by a partly filled plane, or with a warning of a field, did no better than predicting no change, and those with a gap of over 6 eV were about 1.2 eV off. The work and the dipole are unchecked. About a fifth of the library was added after this comparison: most of its magnets, ordered alloys and semimetals, every crystal of over 24 atoms, and those with Pr, Nd or a noble gas.", "properties": {"valence offset": {"bar": "missed, with a mean error in a change of 0.92 eV, against a bar of 0.35 and 1.76 for predicting no change", "least_change_taken_as_resolved": "0.95 eV"}, "conduction offset": {"bar": "missed, with a mean error in a change of 0.70 eV, against a bar of 0.35 and 1.42 for predicting no change", "least_change_taken_as_resolved": "0.95 eV"}}}, "warnings": ["Nothing tests how far the two crystals would react in time, or whether this interface could be grown. Other faces, endings or oxygen contents can give very different values."], "caution": "Some of these results are doubtful; see the notes after them.", "substrate": {"formula": "CaI2", "space_group": "P-3m1", "lattice_lengths_A": [4.473, 4.473, 6.988], "face": "(0001)", "cells_in_the_ending": 1, "outer_planes_before_relaxing": "I, Ca at 1.8 Å", "on_the_relaxed_bare_face": "each element's outermost atom lies at a depth of 0.0 Å for I and 1.8 Å for Ca", "hse06_gap_eV": 4.28, "r2scan_rvv10_gap_without_spin_orbit_coupling_eV": 3.91, "spin_orbit_coupling_included": true, "bare_ionisation_energy_eV": 6.77, "bare_electron_affinity_eV": 2.49}, "film": {"formula": "ZnS", "space_group": "P6_3mc", "lattice_lengths_A": [3.796, 3.796, 12.425], "face": "(0001)A", "cells_in_the_ending": 4, "outer_planes_before_relaxing": "S, Zn₄ at 2.3 Å", "on_the_relaxed_bare_face": "each element's outermost atom lies at a depth of 0.0 Å for S and 1.4 Å for Zn", "note": "The lattice lengths are the unstrained crystal's, and the bare levels the strained film's.", "hse06_gap_eV": 3.44, "r2scan_rvv10_gap_without_spin_orbit_coupling_eV": 2.73, "spin_orbit_coupling_included": true, "bare_ionisation_energy_eV": 6.91, "bare_electron_affinity_eV": 3.47}, "fit": "4 cells of ZnS(0001)A on 3 of CaI₂(0001), with [2-1-10] along [1-100], in 52.0 Å² and 91 atoms; the film is strained by +2.0% and +2.0% in the plane and −1.2% along its normal", "values": {"valence_offset_eV": -0.3, "conduction_offset_eV": -1.14, "work_of_separation_J_per_m2": 0.4, "shortest_distance_across_A": 2.63, "interface_dipole_eV": -0.17, "alignment": "staggered (type II), with the lower conduction edge in ZnS and the higher valence edge in CaI₂"}, "standard_errors": {}, "definitions": {"valence_offset_eV": "The film's valence edge less the substrate's.", "conduction_offset_eV": "The film's conduction edge less the substrate's.", "work_of_separation_J_per_m2": "The energy to part the interface into two relaxed slabs, with the film still strained.", "shortest_distance_across_A": "The shortest distance between an atom of the substrate and one of the film.", "interface_dipole_eV": "How far joining raises the film's levels against the substrate's, from where a common vacuum level puts them."}, "search": ["the learned potential PET-MAD, with D3's dispersion, relaxed 32 placings of 2 pairs of endings, and has a work of separation of 0.44 J/m² for this one", "CaI₂ ends, before relaxing and in one cell of its face, in I, Ca at 1.8 Å", "ZnS(0001)A is made neutral by a partly filled outer plane, and ends, before relaxing and in 4 cells of its face, in S, Zn₄ at 2.3 Å", "this ZnS is the 4H polytype, with four planes of anions to a repeat"], "other_endings": ["in the same DFT with ZnS ending in another arrangement of the same planes, which ranks 0.04 J/m² behind: valence offset −0.33 eV, conduction offset −1.16 eV, dipole −0.15 eV and work of separation 0.40 J/m², with a bare ionisation energy of 6.94 eV for ZnS and Zn–I nearest across (its joined cell's furthest atom, of I, moved 0.94 Å; less sure, for a rearranged bare slab)"], "bonding": "shortest distance across 2.63 Å (Zn–I, the film's atom first); contacts within 1.17 times their covalent radii and 0.7 Å of both atoms' shortest: Zn–I 5.8 per nm² at 2.63–2.64 Å, S–Ca 5.8 per nm² at 2.76–2.77 Å", "structure": {"cell_A": [[0.0, 7.747, 0.0], [-6.709, -3.873, 0.0], [0.0, 0.0, 56.0]], "symbols": "I Ca I I Ca I I Ca I I Ca I I Ca I I Ca I I Ca I I Ca I I Ca I S S S Zn Zn Zn Zn S S S S Zn Zn Zn Zn S S S S Zn Zn Zn Zn S S S S Zn Zn Zn Zn S S S S Zn Zn Zn Zn S S S S Zn Zn Zn Zn S S S S Zn Zn Zn Zn S S S S Zn Zn Zn Zn S", "substrate_atoms": 27, "positions_from_the_learned_potential_A": [[-2.24, 1.29, 6.75], [-4.48, -0.0, 8.51], [-4.47, 2.58, 10.29], [-2.24, 1.29, 13.75], [-4.47, -0.0, 15.53], [-4.47, 2.58, 17.31], [-2.25, 1.28, 20.99], [-4.48, -0.37, 22.57], [-4.5, 1.8, 24.51], [-4.47, 5.16, 6.75], [-0.0, 7.74, 8.51], [-0.0, 2.58, 10.29], [-4.47, -2.58, 13.75], [0.0, 0.0, 15.53], [0.0, 2.58, 17.31], [-4.49, 5.14, 20.45], [-6.43, 4.03, 22.58], [-0.7, 2.92, 24.52], [-0.0, 5.16, 6.75], [-2.24, 3.87, 8.51], [-2.24, -1.29, 10.29], [-6.71, 1.29, 13.75], [-2.24, 3.87, 15.53], [-2.24, 6.46, 17.31], [-0.02, 5.14, 20.99], [-2.56, 4.04, 22.59], [-1.61, -0.93, 24.51], [-1.18, -0.63, 49.25], [-1.18, 3.18, 49.25], [-4.48, 1.28, 49.25], [-5.87, 2.8, 48.36], [-5.87, -0.25, 48.36], [-2.28, 1.28, 48.42], [-1.8, 5.15, 48.36], [-5.62, 3.22, 46.1], [-5.62, -0.67, 46.1], [-2.27, 1.27, 46.07], [-2.29, 5.15, 46.09], [-0.06, 1.27, 45.36], [-0.04, 5.15, 45.34], [-3.38, 3.19, 45.36], [-3.38, -0.65, 45.36], [-0.04, 1.27, 43.02], [-0.04, 5.15, 43.02], [-3.39, 3.21, 43.02], [-3.39, -0.66, 43.02], [-5.63, 3.21, 42.28], [-5.63, -0.67, 42.28], [-2.27, 1.27, 42.28], [-2.27, 5.14, 42.28], [-5.63, 3.21, 39.95], [-5.63, -0.66, 39.95], [-2.28, 1.27, 39.95], [-2.28, 5.15, 39.95], [-1.16, -0.67, 39.21], [-1.16, 3.21, 39.21], [-4.51, 1.27, 39.21], [-4.51, -2.6, 39.21], [-1.16, -0.67, 36.88], [-1.16, 3.21, 36.88], [-4.51, 1.27, 36.88], [-4.51, -2.6, 36.88], [-5.63, 3.21, 36.14], [-5.63, -0.67, 36.14], [-2.28, 1.27, 36.14], [-2.28, 5.14, 36.14], [-5.63, 3.21, 33.81], [-5.63, -0.67, 33.81], [-2.27, 1.27, 33.81], [-2.27, 5.14, 33.81], [-0.04, 1.27, 33.08], [-0.04, 5.14, 33.08], [-3.39, 3.21, 33.08], [-3.39, -0.67, 33.08], [-0.03, 1.3, 30.75], [-0.04, 5.15, 30.71], [-3.41, 3.2, 30.75], [-3.37, -0.68, 30.75], [-5.64, 3.24, 29.99], [-5.59, -0.67, 30.0], [-2.27, 1.27, 30.05], [-2.29, 5.12, 30.0], [-5.64, 3.3, 27.66], [-5.55, -0.7, 27.66], [-2.28, 1.27, 27.73], [-2.35, 5.09, 27.66], [-1.18, 7.04, 27.11], [-1.11, 3.21, 27.12], [-4.54, 1.31, 27.11], [-4.51, -2.6, 26.51], [-4.51, -2.6, 24.21]], "relaxed_positions_A": [[-2.24, 1.29, 6.75], [-4.48, -0.0, 8.51], [-4.47, 2.58, 10.29], [-2.24, 1.29, 13.75], [-4.47, 0.0, 15.53], [-4.47, 2.58, 17.31], [-2.25, 1.28, 21.0], [-4.49, -0.38, 22.57], [-4.5, 1.78, 24.52], [-4.47, 5.16, 6.75], [-0.0, 7.74, 8.51], [-0.0, 2.58, 10.29], [-4.47, -2.58, 13.75], [0.0, 0.0, 15.53], [0.0, 2.58, 17.31], [-4.49, 5.15, 20.43], [-6.42, 4.03, 22.57], [-0.72, 2.94, 24.53], [-0.0, 5.16, 6.75], [-2.24, 3.87, 8.51], [-2.24, -1.29, 10.29], [-6.71, 1.29, 13.75], [-2.24, 3.87, 15.53], [-2.24, 6.46, 17.31], [-0.02, 5.14, 21.0], [-2.57, 4.04, 22.58], [-1.59, -0.91, 24.51], [-1.18, -0.63, 49.26], [-1.18, 3.19, 49.26], [-4.48, 1.28, 49.26], [-5.87, 2.81, 48.37], [-5.87, -0.25, 48.37], [-2.28, 1.28, 48.43], [-1.8, 5.15, 48.37], [-5.62, 3.22, 46.11], [-5.62, -0.67, 46.1], [-2.28, 1.28, 46.08], [-2.29, 5.15, 46.1], [-0.06, 1.28, 45.37], [-0.04, 5.15, 45.34], [-3.38, 3.19, 45.36], [-3.38, -0.64, 45.36], [-0.04, 1.27, 43.02], [-0.04, 5.15, 43.02], [-3.39, 3.21, 43.02], [-3.39, -0.66, 43.02], [-5.63, 3.21, 42.29], [-5.63, -0.66, 42.29], [-2.27, 1.27, 42.29], [-2.27, 5.15, 42.29], [-5.63, 3.21, 39.96], [-5.63, -0.66, 39.96], [-2.28, 1.27, 39.96], [-2.28, 5.15, 39.96], [-1.16, -0.66, 39.22], [-1.16, 3.21, 39.22], [-4.51, 1.27, 39.22], [-4.51, -2.6, 39.22], [-1.16, -0.66, 36.89], [-1.16, 3.21, 36.89], [-4.51, 1.27, 36.89], [-4.51, -2.6, 36.89], [-5.63, 3.21, 36.15], [-5.63, -0.66, 36.15], [-2.28, 1.27, 36.15], [-2.28, 5.15, 36.15], [-5.63, 3.21, 33.82], [-5.63, -0.66, 33.82], [-2.27, 1.27, 33.82], [-2.27, 5.15, 33.82], [-0.04, 1.27, 33.08], [-0.04, 5.15, 33.08], [-3.39, 3.21, 33.08], [-3.39, -0.66, 33.08], [-0.03, 1.29, 30.76], [-0.04, 5.15, 30.72], [-3.41, 3.2, 30.76], [-3.38, -0.68, 30.76], [-5.64, 3.24, 30.0], [-5.59, -0.67, 30.0], [-2.27, 1.27, 30.06], [-2.29, 5.12, 30.0], [-5.64, 3.3, 27.67], [-5.55, -0.7, 27.67], [-2.28, 1.27, 27.74], [-2.35, 5.1, 27.67], [-1.18, 7.04, 27.11], [-1.11, 3.21, 27.11], [-4.54, 1.31, 27.11], [-4.51, -2.6, 26.52], [-4.5, -2.6, 24.22]], "largest_force_eV_per_A": 0.015}, "notes_on_the_results": {"warnings": ["ZnS's bare levels, and so the dipole, are those of its partly filled plane, and may be far from a real surface's. So may the line-up, where the crystals hardly bond.", "Alone, the slab of ZnS has rearranged, moving an atom of S by 2.4 Å. Its bare levels are that slab's, and the work is measured against it."]}, "run_times": ["structure search with the learned potential PET-MAD and D3 (91 atoms): 230 s on 16 vCPUs (AMD EPYC).", "r²SCAN+rVV10 potentials and edges of a bulk crystal in our DFT code, 2 runs (3 to 8 atoms): 3 to 7 s each on 16 vCPUs (AMD EPYC).", "HSE06 band edges of a bulk crystal in our DFT code, 2 runs (3 to 8 atoms): 5 to 20 s each on 16 vCPUs (AMD EPYC, Intel Xeon).", "r²SCAN+rVV10 relaxation of a slab in our DFT code, 5 runs (27 to 91 atoms): 22 to 474 s each on 16 vCPUs (AMD EPYC, Intel Xeon).", "r²SCAN+rVV10 single point of a slab in our DFT code, 5 runs (27 to 91 atoms): 13 to 226 s each on 16 vCPUs (AMD EPYC, Intel Xeon)."]}